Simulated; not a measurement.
{"formula": "Cs2Ag2Se3", "space_group": "C2/c", "property": "orbital make-up of the electronic states", "method": {"name": "r²SCAN+rVV10, with Löwdin's projections of the states", "program": "our DFT code", "known_error": "In our tests on 61 crystals, our DFT code and VASP agreed within 0.05 eV on a centre and 1 point on a share nine times in ten, but another choice of orbitals often changes a share by 10 to 60% of itself, and typically moves a centre by 0.1 eV, or by 0.3 for an early metal's d and 0.7 for a metal's p."}, "notes": ["Our DFT code projects the states on free atoms' orbitals, made orthogonal by Löwdin's method, and our own script averages over energy, so counts and shares are approximate.", "A shell's centre is the mean energy of the middle 80% of its filled states, over all its element's atoms, and its marks are the means around their 10% and 90% points. Its count includes its share of the bonds, so a formally empty shell has one too.", "Energies are from the valence-band top, and states are counted down to −12 eV, or −17 for Cs 5p and Se 4p. A shell may have gaps between its marks, so its centre is a mean and needn't be a level. Weight in a distant band can pull a mark far out, and the centre too.", "The shares of the highest filled and the lowest empty state are means over any states that are degenerate with them. Those within 0.3 eV can differ, since a flatter band nearby can outweigh that state.", "The rest of the states lies in shells that aren't named, such as most elements' outer s, or in no orbital, as between the atoms. Most metals' empty p shells aren't projected on, so their neighbours' counts and shares take in part of that weight.", "The empty d shell of Cs isn't projected on, so the other atoms' shares take in part of that weight.", "These states are calculated without spin–orbit coupling, which would split Cs 5p and Se 4p.", "The remaining notes are on the crystal's structure and ground state.", "r²SCAN+rVV10 puts Cu's and Ag's filled d levels too high, so such a compound's gap is typically 0.6 to 1.1 eV too narrow, and can close."], "caution": "The crystal's structure or ground state is in some doubt; see the notes after the results.", "values": {"filled_shells": {"Cs 5p": {"electrons_per_atom": 6.0, "centre_eV": -9.2, "lower_mark_eV": -9.6, "upper_mark_eV": -8.9}, "Ag 4d": {"electrons_per_atom": 9.8, "centre_eV": -4.09, "lower_mark_eV": -5.0, "upper_mark_eV": -2.7}, "Se 4p": {"electrons_per_atom": 4.8, "centre_eV": -2.7, "lower_mark_eV": -5.4, "upper_mark_eV": -0.9}}, "shares_within_0.3_eV_of_the_valence_band_top_percent": {"Se 4p": 70, "Ag 4d": 13, "the rest": 16}, "shares_within_0.3_eV_of_the_conduction_band_bottom_percent": {"Se 4p": 73, "Ag 4d": 7, "the rest": 20}, "shares_of_the_highest_filled_state_percent": {"Se 4p": 70, "Ag 4d": 14, "the rest": 16}, "shares_of_the_lowest_empty_state_percent": {"Se 4p": 74, "Ag 4d": 7, "the rest": 20}}, "structure": {"cell": {"a": 9.658, "b": 12.403, "c": 7.36, "beta": 81.37}, "sites": [["Cs", "8f", 0.2025, 0.1094, 0.1123], ["Ag", "8f", 0.0795, 0.3432, 0.4713], ["Se", "4e", 0, 0.4732, 0.25], ["Se", "8f", 0.1154, 0.1756, 0.6494]], "relaxed_in": "r²SCAN+rVV10", "starting_structure": "a guess, made by putting other elements into another crystal's structure, and relaxing or resizing it with learned potentials"}, "ground_state": {"method": "r²SCAN+rVV10", "program": "our DFT code", "energy_above_hull_meV_per_atom": 58, "magnetic_order": "none"}, "notes_on_the_results": {"notes": ["The highest energy at which Cs 5p holds most of the states is −8.83 eV, and the next band begins 2.95 eV above that.", "The remaining notes are on the crystal's structure and ground state.", "The crystal's relaxation moved far from the starting structure."]}, "run_times": {"this_property": ["Our DFT code, r²SCAN+rVV10 single point with density of states (14 atoms, 4×4×4 k-mesh, 8×8×8 k-mesh for the density of states): 80 s on 16 vCPUs (Intel Xeon)."]}}